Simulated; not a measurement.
{"property": "local vibrational modes of a defect", "host": "bixbyite In₂O₃", "formula": "In2O3", "defect": "F on a site of O paired with Si on a site of In", "symbol": "F_O–Si_In", "charge": "+2", "space_group_of_the_host": "Ia-3", "series": ["Local modes of Si on a site of In paired with another defect, in bixbyite In₂O₃", "Local modes of F_O–Si_In in bixbyite In₂O₃, by charge", "Local modes of F_O–Si_In(+2) across hosts"], "method": "Every value is calculated by DFT, and not measured, in the plane-wave PAW program VASP 6.6.1, and is in the meta-GGA r²SCAN unless it's under another method's name. The cell has 80 sites, on the lattice of r²SCAN in our DFT code, with one mean-value k-point, a cutoff of 500 eV and the PAW files F_GW_new, In_d, O_GW_new and Si. Its charge has a uniform background, and its forces no correction for that. Each run began with a rough one in PBEsol, from neutral atoms, whose mismatch in charge can set off a BRMIX warning there. The form and spin that it starts from were the lowest at this charge in HSE06, in a search of many sites, shapes and spins in our DFT code, on an earlier build, in which this charge is stable for some Fermi levels. That leaves out states whose carrier spreads into the host's bands. Such a search misses a lower form in about 4% of cases. r²SCAN relaxed that start, and moved each light atom (Si#1 and F#2) by ±0.02 Å along three axes. The other force constants began as the perfect supercell's in r²SCAN, with guessed springs for new bonds. Those that a local mode needs were then calculated, by further moves along it, until at least 95% of it lay along calculated moves. That analysis is by our own code. To compare methods, the screened hybrid HSE06 and the GGAs PBEsol and RPBE were each set to relax the defect in that cell, and to move it there along the highest of those modes, up to three (only the highest of a degenerate set), allowing for a small change in their shape. All keep that one lattice. Each method's own would change its values. There is no dispersion term, spin–orbit coupling, temperature or zero-point expansion of the lattice.", "lab_check": "For modes of heavier atoms, r²SCAN passed a check against 45 measured lines in semiconductors, with none in an oxide. It found no mode for one. Its harmonic values of the rest were 2.0% off on average and 9% at worst, and its changes between defects in one host were 8% off, with the right sign in 269 of the 270 that were over 3%. HSE06 was about 2% off, and PBEsol and RPBE 3 to 4% too low. Over both H and heavier atoms, 45 isotope shifts were 4.6% off. Most of the measured lines were read in abstracts, reviews and tables, and no mode in a gap of the host's bands was among them.", "known_error": "In 95 defects in oxides, nitrides and other crystals with wide gaps, a cell of about twice this size changed local modes by 0.5% on average and 2.6% at most, but for one that relaxed otherwise. A 2×2×2 k-mesh changed those of about 120 defects by 0.2% on average and 3% at most. Harder PAW files at 950 eV changed 115 defects' modes by 0.5% on average and 7% at most. Moving every atom changed three defects' by at most 0.2%. A mode near a band's edge can count as local in one cell and not in another, and one can be missed if it's weakly localised, above all in a gap, or if it lies mostly on a displaced neighbour. Under 1,000 cm⁻¹ HSE06's values, which come from its forces, are now and then rough. ", "definitions": "A local mode here lies outside the perfect crystal's phonon bands (over 1% above their top, or in a gap and 2.5% clear of them), and has at least 30% of its kinetic energy on the light atoms and their neighbours. The defect's other atoms may have modes of their own, which are given apart, and only where they were calculated and lie over 2% above the bands. The point group is that of the atoms within about 3 Å of the defect, to 0.05 Å. Modes that it makes degenerate are given as one, at their mean, since the cell's shape and its k-points can split them, and can lower the point group too. Wavenumbers are harmonic unless they're called anharmonic, and are for each element's commonest isotope. Whether a mode shows in infrared absorption or Raman scattering isn't calculated. A light atom's force constants and own wavenumbers are with every other atom held, along its three principal axes, and aren't lines of a spectrum. Its quartiles are those of the wavenumbers among which its kinetic energy along that axis is shared once all atoms move. Inside the host's bands these are rough, since they rest mostly on the perfect crystal's force constants, and are no sharp lines. A small v is a vacancy.", "notes": ["The perfect host's force constants were calculated with the PAW file In_d_GW in place of In_d.", "PBEsol has no values, as by our test it relaxed to another structure, or put the unpaired electrons elsewhere.", "RPBE has no values, as by our test it relaxed to another structure, or put the unpaired electrons elsewhere."], "structure_in_r²SCAN": {"shape": "One Si lies on a 6-fold site of In, with 4 O at 1.67 to 1.70 Å. One F lies 0.45 Å from a 4-fold site of O, with 3 In at 2.15 to 2.23 Å and 3 O at 2.63 to 2.68 Å. Those two atoms are 2.82 Å apart.", "point_group": "C1", "atoms_Å": {"Si#1": "0.000 0.000 0.000", "F#2": "1.438 1.701 -1.722", "O#3": "-0.936 -1.084 0.865", "O#4": "-1.012 0.816 -1.081", "O#5": "1.146 0.839 0.928", "O#6": "0.998 -1.026 -0.916", "In#7": "-0.379 2.515 -2.537", "In#8": "2.530 2.469 0.045", "In#9": "2.619 -0.122 -2.238", "O#10": "3.880 1.123 -0.943", "O#11": "1.158 3.451 -3.667"}, "largest_force_left_eV/Å": 0.004}, "electrons_in_r²SCAN": {"net_spin_μB": 0, "least_gap_within_one_spin_at_the_k_point_eV": 2.36, "energies_of_other_net_spins_above_it_unrelaxed_eV": {"2 μB": 2.41}}, "top_of_the_host's_phonon_bands_in_r²SCAN": "628 cm⁻¹, from the force constants of a perfect cell of 160 sites. Those lack the long-range field of the longest longitudinal optical waves, which may lie higher, or in a gap. Without that field a gap among the optical bands can also close, and a mode in it then isn't listed.", "local_modes": [{"r²SCAN_wavenumber_cm⁻¹": 803, "degeneracy": 1, "lies": "28% above the host's phonon bands", "motion": "It mainly stretches O#3–Si#1.", "shares_of_its_kinetic_energy": {"O#3": 0.57, "Si#1": 0.37}, "moves_for_a_longest_of_1": {"Si#1": "0.36 0.42 -0.24", "O#3": "-0.54 -0.65 0.54", "O#5": "-0.10 -0.08 -0.02", "O#6": "0.06 -0.08 -0.05"}, "changes_of_bonds_with_those_moves": {"Si#1–O#3": 1.6, "Si#1–O#4": -0.12, "Si#1–O#5": -0.44}, "direction_of_Si#1's_move": "12° from a ⟨111⟩ direction", "isotopes_in_r²SCAN": [{"change": "³⁰Si in place of ²⁸Si at Si#1", "wavenumber_cm⁻¹": 794, "shift_cm⁻¹": -9.5}, {"change": "¹⁸O in place of ¹⁶O at O#3", "wavenumber_cm⁻¹": 779, "shift_cm⁻¹": -24.3}], "by_method_cm⁻¹": {"r²SCAN": 803, "HSE06": 810}, "methods'_range_as_%_of_their_mean": 0.9}, {"r²SCAN_wavenumber_cm⁻¹": 760, "degeneracy": 1, "lies": "21% above the host's phonon bands", "shares_of_its_kinetic_energy": {"O#6": 0.35, "Si#1": 0.35, "O#5": 0.14, "O#4": 0.08}, "moves_for_a_longest_of_1": {"Si#1": "-0.67 0.27 -0.18", "F#2": "0.07 -0.02 0.02", "O#3": "-0.05 -0.09 0.11", "O#4": "0.28 -0.22 0.32", "O#5": "0.42 0.31 0.34", "O#6": "0.61 -0.56 -0.56", "O#10": "-0.06 -0.02 0.01", "O#11": "0.05 0.03 -0.03"}, "changes_of_bonds_with_those_moves": {"Si#1–O#4": -1.13, "Si#1–O#5": 1.04, "Si#1–O#6": 1.46, "F#2–O#10": -0.12}, "direction_of_Si#1's_move": "26° from a ⟨100⟩ direction", "isotopes_in_r²SCAN": [{"change": "³⁰Si in place of ²⁸Si at Si#1", "wavenumber_cm⁻¹": 752, "shift_cm⁻¹": -7.9}, {"change": "¹⁸O in place of ¹⁶O at O#6", "wavenumber_cm⁻¹": 754, "shift_cm⁻¹": -5.8}], "by_method_cm⁻¹": {"r²SCAN": 760, "HSE06": 770}, "methods'_range_as_%_of_their_mean": 1.3}, {"r²SCAN_wavenumber_cm⁻¹": 745, "degeneracy": 1, "lies": "19% above the host's phonon bands", "shares_of_its_kinetic_energy": {"O#6": 0.32, "Si#1": 0.31, "O#4": 0.28}, "moves_for_a_longest_of_1": {"Si#1": "0.17 0.04 0.72", "F#2": "-0.04 0.00 -0.05", "O#3": "-0.08 -0.01 0.00", "O#4": "-0.50 0.46 -0.65", "O#5": "-0.16 -0.05 -0.14", "O#6": "0.57 -0.53 -0.62", "O#10": "0.04 -0.06 -0.05", "O#11": "-0.03 -0.01 0.04"}, "changes_of_bonds_with_those_moves": {"Si#1–O#3": -0.2, "Si#1–O#4": 1.47, "Si#1–O#5": -0.73, "Si#1–O#6": 1.31, "F#2–O#4": 0.13}, "direction_of_Si#1's_move": "13° from a ⟨100⟩ direction", "isotopes_in_r²SCAN": [{"change": "³⁰Si in place of ²⁸Si at Si#1", "wavenumber_cm⁻¹": 737, "shift_cm⁻¹": -8.3}], "by_method_cm⁻¹": {"r²SCAN": 745, "HSE06": 754}, "methods'_range_as_%_of_their_mean": 1.2}, {"r²SCAN_wavenumber_cm⁻¹": 704, "degeneracy": 1, "lies": "12% above the host's phonon bands", "motion": "It mainly stretches O#5–Si#1.", "shares_of_its_kinetic_energy": {"O#5": 0.38, "O#4": 0.21, "Si#1": 0.21, "O#3": 0.08}, "moves_for_a_longest_of_1": {"Si#1": "0.01 -0.52 -0.23", "F#2": "0.00 0.05 0.01", "O#3": "-0.24 -0.25 0.29", "O#4": "-0.36 0.46 -0.48", "O#5": "0.62 0.60 0.51", "O#6": "-0.03 0.09 0.04", "O#10": "-0.02 0.11 0.05"}, "changes_of_bonds_with_those_moves": {"Si#1–O#3": 0.23, "Si#1–O#4": 0.86, "Si#1–O#5": 1.36, "Si#1–O#6": -0.53}, "direction_of_Si#1's_move": "21° from a ⟨110⟩ direction", "isotopes_in_r²SCAN": [{"change": "³⁰Si in place of ²⁸Si at Si#1", "wavenumber_cm⁻¹": 699, "shift_cm⁻¹": -5.1}]}, {"r²SCAN_wavenumber_cm⁻¹": 270, "degeneracy": 1, "lies": "in the gap between the host's phonon bands, from 259 to 290 cm⁻¹, but so near them that the longest longitudinal optical waves, which the cell lacks, may reach it", "shares_of_its_kinetic_energy": {"F#2": 0.22, "O#4": 0.16, "O#5": 0.12, "Si#1": 0.06, "O#3": 0.04, "In#8": 0.03, "O#6": 0.03}, "moves_for_a_longest_of_1": {"Si#1": "-0.31 -0.15 0.24", "F#2": "0.14 0.97 0.18", "O#3": "-0.05 -0.30 0.33", "O#4": "-0.47 -0.79 -0.07", "O#5": "-0.68 0.34 0.25", "O#6": "0.10 0.21 0.33", "In#8": "0.04 -0.10 -0.12", "In#9": "0.09 0.00 -0.07", "O#10": "-0.11 -0.12 -0.12", "O#11": "-0.06 0.10 -0.12"}, "changes_of_bonds_with_those_moves": {"F#2–In#7": -0.21, "F#2–In#8": -0.66, "F#2–In#9": 0.82, "F#2–O#11": -0.34, "F#2–O#4": 1.08}, "direction_of_F#2's_move": "13° from a ⟨100⟩ direction", "isotopes_in_r²SCAN": [{"change": "³⁰Si in place of ²⁸Si at Si#1", "wavenumber_cm⁻¹": 269, "shift_cm⁻¹": -0.5}]}], "light_atoms_in_r²SCAN": [{"atom": "Si#1", "neighbours_Å": {"O#3": 1.673, "O#4": 1.691, "O#5": 1.696, "O#6": 1.699}, "principal_axes": [{"axis": "0.72 0.66 -0.22", "force_constant_eV/Å²": 36.4, "own_wavenumber_cm⁻¹": 595, "quartiles_cm⁻¹": [270, 520, 800]}, {"axis": "-0.56 0.36 -0.75", "force_constant_eV/Å²": 34.4, "own_wavenumber_cm⁻¹": 578, "quartiles_cm⁻¹": [250, 530, 750]}, {"axis": "0.41 -0.66 -0.63", "force_constant_eV/Å²": 26.4, "own_wavenumber_cm⁻¹": 506, "quartiles_cm⁻¹": [200, 490, 700]}]}, {"atom": "F#2", "neighbours_Å": {"In#7": 2.152, "In#8": 2.214, "In#9": 2.232, "O#10": 2.627, "O#11": 2.632, "O#4": 2.683}, "principal_axes": [{"axis": "-0.82 0.36 -0.43", "force_constant_eV/Å²": 13.3, "own_wavenumber_cm⁻¹": 436, "quartiles_cm⁻¹": [370, 440, 490]}, {"axis": "-0.02 0.75 0.67", "force_constant_eV/Å²": 5.45, "own_wavenumber_cm⁻¹": 279, "quartiles_cm⁻¹": [260, 270, 290]}, {"axis": "0.57 0.56 -0.61", "force_constant_eV/Å²": 4.07, "own_wavenumber_cm⁻¹": 241, "quartiles_cm⁻¹": [190, 200, 250]}]}], "bonds_by_method_Å": {"mean from Si#1 to O#3, O#4, O#5 and O#6": {"r²SCAN": 1.69, "HSE06": 1.686}, "mean from F#2 to In#7, In#8 and In#9": {"r²SCAN": 2.199, "HSE06": 2.202}}, "host_crystal": {"primitive_cell_Å": ["5.0785 5.0785 5.0785", "5.0785 -5.0785 -5.0785", "-5.0785 5.0785 -5.0785"], "supercell_matrices": {"80 sites": [[1, 0, 1], [0, 1, 1], [-1, -1, 0]]}}, "run_times": ["r²SCAN relaxation, force constants and local modes, in VASP, in the small cell (80 atoms): 7,359 s on 16 vCPUs (Intel Xeon).", "HSE06 relaxation and displacements, in VASP, in the small cell (80 atoms): 5,242 s on 32 vCPUs (AMD EPYC).", "PBEsol relaxation and displacements, in VASP, in the small cell (80 atoms): 1,049 s on 16 vCPUs (AMD EPYC).", "RPBE relaxation and displacements, in VASP, in the small cell (80 atoms): 715 s on 16 vCPUs (AMD EPYC).", "r²SCAN single point at another spin, in VASP, in the small cell (80 atoms): 282 s on 16 vCPUs (Intel Xeon)."]}